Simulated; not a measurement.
{"material": "P2₁/m Pt₆Si₅(001) on Fm-3m LiCl(100)", "family": "metals on semiconductors and insulators", "design": {"substrate": "LiCl", "film": "Pt6Si5", "fit": 1}, "method": "One abrupt interface between two stoichiometric slabs in vacuum, at 0 K, with the film strained to the substrate. Indices are on the axes of each space group's standard setting. Each crystal was relaxed beforehand in r²SCAN+rVV10 in VASP. The learned potential PET-MAD ranked its faces and endings, and with D3 chose the arrangement, and but for magnetic metals and some other magnets set the film's thinning and inner displacements and each slab's far face, which DFT holds as they are. r²SCAN+rVV10 in our DFT code (PAW, 480 eV, dipole correction) relaxed up to 6 Å on each side of the interface, and the same atoms of each slab alone, for up to three pairs of endings. The values are those of the pair with the highest work of separation less the cost of its two cuts, which is the potential's less what the bare slabs gain in DFT. Band edges are those of the unstrained bulk crystals in HSE06, plus any spin–orbit shift from r²SCAN in VASP, lined up by the atoms' potentials in each slab's middle, and followed to the interface along any field there.", "check_against_measurements": {"summary": "The barriers were compared with published measurements on 249 pairs, whatever face was measured and with a pair's two barriers related by its measured gap, and were 0.45 eV off for electrons and 0.53 for holes (root mean square), with the largest misses on wide gaps. Their differences between two substrates under one metal beat predicting none, though for electrons only narrowly without the gaps of over 5 eV, but those between two metals on one substrate didn't: they were 0.44 eV off against 0.38, though 70% of those measured at 0.2 eV or more had the right sign. The works were compared with those of 62 pairs, mostly from liquid drops on ceramics or glass and then raised by 28% (the median by which the solid metals' calculated surface energies exceed their liquids' measured surface tensions), and were 0.76 J/m² too high on average, most of all on nitrides, SiC and diamond, and their differences were worse than predicting none (1.04 against 0.54 J/m²). The dipole is unchecked. Where two metals' barriers were calculated to differ by 0.65 eV or more, the measured difference was typically a third of that, so a ranking of metals is the calculation's, and may not hold in real contacts. The 25 electron barriers that were calculated at 0.6 eV or less, with 1.5 eV or more for holes, were 0.5 eV too low on average. About a fifth of the library was added after this comparison: most of its magnets, ordered alloys and semimetals, every crystal of over 24 atoms, and those with Pr, Nd or a noble gas. Eleven electron barriers with those metals, seven of them Cr's, were then 0.77 eV off, or 0.43 without Cr on BN, which was 2.2 eV too low. Three more were stopped unfinished.", "properties": {"electron barrier": {"bar": "missed, with an error in a change of substrate of 0.63 eV, against a bar of 0.40 and 1.31 for predicting no change", "least_change_taken_as_resolved": "0.65 eV"}, "hole barrier": {"bar": "missed, with an error in a change of substrate of 0.80 eV, against a bar of 0.40 and 1.71 for predicting no change", "least_change_taken_as_resolved": "0.8 eV"}}, "failed": {"a barrier's change between two metals on one substrate": "an error of 0.44 eV, against a bar of 0.40 and 0.38 for predicting no change", "work of separation": "an error in a change of 1.04 J/m², against a bar of 0.45 and 0.54 for predicting no change"}}, "known_limit": "Against measurements of liquid metals on crystals with a gap, this method's works of separation did worse than predicting no change. They are those of ideal, clean faces, and can be many times the measured ones, above all on diamond, SiC and nitrides. Our DFT code often warns that a k-mesh, which is shifted off Γ, lacks the crystal's symmetry. For 107 bulk crystals with that warning, the HSE06 gaps were within 0.1 eV of VASP's. Its effect on the slabs is untested.", "warnings": ["Nothing tests how far the two crystals would react in time, or whether this interface could be grown. Other faces, endings or oxygen contents can give very different values."], "caution": "Some of these results are doubtful; see the notes after them.", "substrate": {"formula": "LiCl", "space_group": "Fm-3m", "lattice_lengths_A": [5.083, 5.083, 5.083], "face": "(100)", "cells_in_the_ending": 1, "outer_planes_before_relaxing": "LiCl, LiCl at 2.5 Å", "on_the_relaxed_bare_face": "each element's outermost atom lies at a depth of 0.0 Å for Cl and 0.2 Å for Li", "hse06_gap_eV": 7.89, "r2scan_rvv10_gap_without_spin_orbit_coupling_eV": 7.33, "spin_orbit_coupling_included": false, "bare_ionisation_energy_eV": 7.85, "bare_electron_affinity_eV": -0.04}, "film": {"formula": "Pt6Si5", "space_group": "P2_1/m", "lattice_lengths_A": [6.174, 3.518, 15.455], "face": "(001)", "cells_in_the_ending": 1, "outer_planes_before_relaxing": "Pt, PtSi at 0.4 Å, Si at 1.7 Å, PtSi at 2.6 Å", "on_the_relaxed_bare_face": "each element's outermost atom lies at a depth of 0.0 Å for Pt and 0.0 Å for Si", "note": "The lattice lengths are the unstrained crystal's, and the bare levels the strained film's.", "bare_work_function_eV": 5.2}, "fit": "3 cells of Pt₆Si₅(001) on 5 of LiCl(100), with [010] along [011], in 64.6 Å² and 146 atoms; the film is strained by +2.2% and −3.0% in the plane and +0.5% along its normal", "values": {"electron_barrier_eV": 3.87, "hole_barrier_eV": 4.03, "work_of_separation_J_per_m2": 0.39, "shortest_distance_across_A": 2.45, "interface_dipole_eV": 1.37}, "standard_errors": {}, "definitions": {"electron_barrier_eV": "The substrate's conduction edge less the Fermi level.", "hole_barrier_eV": "The Fermi level less the substrate's valence edge.", "work_of_separation_J_per_m2": "The energy to part the interface into two relaxed slabs, with the film still strained.", "shortest_distance_across_A": "The shortest distance between an atom of the substrate and one of the film.", "interface_dipole_eV": "How far joining raises the film's levels against the substrate's, from where a common vacuum level puts them."}, "search": ["the learned potential PET-MAD, with D3's dispersion, relaxed 30 placings of 3 pairs of endings, and has a work of separation of 0.50 J/m² for this one", "LiCl ends, before relaxing and in one cell of its face, in LiCl, LiCl at 2.5 Å", "Pt₆Si₅ ends, before relaxing and in one cell of its face, in Pt, PtSi at 0.4 Å, Si at 1.7 Å, PtSi at 2.6 Å"], "other_endings": ["in the same DFT with Pt₆Si₅ ending in PtSi, Pt at 0.4 Å, Pt at 2.0 Å, PtSi at 2.3 Å, which ranks 0.16 J/m² behind: electron barrier 4.50 eV, hole barrier 3.39 eV, dipole +0.74 eV and work of separation 0.32 J/m², with a bare work function of 5.20 eV for Pt₆Si₅ and Pt–Cl nearest across (its joined cell's furthest atom, of Pt, moved 0.25 Å)", "in the same DFT with Pt₆Si₅ ending in Si, PtSi at 0.8 Å, Pt₂ at 2.5 Å, which ranks 0.18 J/m² behind: electron barrier 4.37 eV, hole barrier 3.53 eV, dipole +0.73 eV and work of separation 0.31 J/m², with a bare work function of 5.05 eV for Pt₆Si₅ and Si–Cl nearest across (its joined cell's furthest atom, of Si, moved 0.52 Å)"], "bonding": "shortest distance across 2.45 Å (Pt–Cl, the film's atom first); contacts within 1.17 times their covalent radii and 0.7 Å of both atoms' shortest: Pt–Cl 1.5 per nm² at 2.45 Å, Pt–Li 1.5 per nm² at 3.08 Å", "structure": {"cell_A": [[3.594, 0.0, 0.0], [0.0, 17.97, 0.0], [0.0, 0.0, 48.0]], "symbols": "Li Cl Li Cl Li Cl Li Cl Li Cl Li Cl Li Cl Li Cl Li Cl Li Cl Li Cl Li Cl Li Cl Li Cl Li Cl Li Cl Li Cl Li Cl Li Cl Li Cl Li Cl Li Cl Li Cl Li Cl Li Cl Li Cl Li Cl Li Cl Li Cl Li Cl Li Cl Li Cl Li Cl Li Cl Li Cl Li Cl Li Cl Li Cl Li Cl Li Cl Pt Si Pt Si Pt Si Pt Pt Si Si Pt Pt Si Si Pt Pt Si Pt Si Pt Si Pt Pt Si Pt Si Pt Si Pt Pt Si Si Pt Pt Si Si Pt Pt Si Pt Si Pt Si Pt Pt Si Pt Si Pt Si Pt Pt Si Si Pt Pt Si Si Pt Pt Si Pt Si Pt Si Pt", "substrate_atoms": 80, "positions_from_the_learned_potential_A": [[1.8, 1.8, 7.07], [0.0, 17.97, 6.89], [0.01, 0.01, 9.43], [1.8, 1.79, 9.5], [1.8, 1.8, 12.02], [0.0, 0.0, 12.02], [0.0, 0.0, 14.56], [1.8, 1.8, 14.56], [1.8, 1.8, 17.1], [0.0, 0.0, 17.1], [0.0, 0.0, 19.64], [1.8, 1.8, 19.64], [1.76, 1.78, 22.09], [3.57, 0.0, 22.19], [3.56, 17.92, 24.63], [1.68, 1.72, 24.83], [1.8, 5.39, 7.07], [0.0, 3.59, 6.89], [0.01, 3.6, 9.43], [1.8, 5.39, 9.5], [1.8, 5.39, 12.02], [-0.0, 3.59, 12.02], [-0.0, 3.59, 14.56], [1.8, 5.39, 14.56], [1.8, 5.39, 17.1], [-0.0, 3.59, 17.1], [-0.0, 3.59, 19.64], [1.8, 5.39, 19.64], [1.78, 5.34, 22.14], [3.57, 3.55, 22.19], [3.56, 3.52, 24.72], [1.79, 5.33, 24.59], [1.8, 8.99, 7.07], [0.0, 7.19, 6.89], [0.01, 7.19, 9.43], [1.8, 8.98, 9.5], [1.8, 8.98, 12.02], [-0.0, 7.19, 12.02], [-0.0, 7.19, 14.56], [1.8, 8.98, 14.56], [1.8, 8.98, 17.1], [-0.0, 7.19, 17.1], [-0.0, 7.19, 19.64], [1.8, 8.98, 19.64], [1.84, 8.99, 22.02], [0.04, 7.26, 22.26], [3.59, 6.9, 24.73], [2.55, 9.06, 25.23], [1.8, 12.58, 7.07], [0.0, 10.78, 6.89], [0.01, 10.79, 9.43], [1.8, 12.58, 9.5], [1.8, 12.58, 12.02], [-0.0, 10.78, 12.02], [-0.0, 10.78, 14.56], [1.8, 12.58, 14.56], [1.8, 12.58, 17.1], [-0.0, 10.78, 17.1], [-0.0, 10.78, 19.64], [1.8, 12.58, 19.64], [1.78, 12.65, 22.12], [0.04, 10.76, 22.26], [3.59, 11.1, 24.68], [1.76, 12.68, 24.72], [1.8, 16.18, 7.07], [0.0, 14.37, 6.89], [0.01, 14.38, 9.43], [1.8, 16.17, 9.5], [1.8, 16.17, 12.02], [3.59, 14.38, 12.02], [3.59, 14.38, 14.56], [1.8, 16.17, 14.56], [1.8, 16.17, 17.1], [3.59, 14.38, 17.1], [3.59, 14.38, 19.64], [1.8, 16.17, 19.64], [1.78, 16.18, 22.13], [3.58, 14.38, 22.2], [3.56, 14.5, 24.75], [1.78, 16.2, 24.72], [1.25, 6.64, 41.11], [1.26, 10.3, 40.97], [3.06, 8.81, 40.93], [3.05, 6.82, 39.57], [1.25, 5.3, 38.65], [3.05, 9.53, 38.68], [3.05, 6.95, 37.13], [1.25, 9.16, 37.02], [1.26, 5.55, 36.2], [3.06, 8.56, 35.32], [3.05, 6.27, 34.38], [1.26, 9.89, 34.3], [1.26, 7.6, 33.35], [3.05, 10.61, 32.47], [3.05, 7.03, 31.68], [1.25, 9.23, 31.56], [1.25, 6.66, 30.05], [3.03, 10.82, 29.99], [1.23, 9.33, 29.14], [1.26, 7.37, 27.8], [3.07, 5.88, 27.76], [3.03, 9.62, 27.54], [1.25, 0.65, 41.11], [1.26, 4.31, 40.97], [3.06, 2.82, 40.93], [3.05, 0.83, 39.57], [1.25, 17.28, 38.65], [3.05, 3.54, 38.68], [3.05, 0.96, 37.13], [1.25, 3.17, 37.02], [1.26, 17.53, 36.2], [3.06, 2.57, 35.32], [3.05, 0.28, 34.38], [1.26, 3.9, 34.3], [1.26, 1.61, 33.35], [3.05, 4.62, 32.47], [3.06, 1.03, 31.64], [1.25, 3.23, 31.53], [1.26, 0.69, 29.97], [3.04, 4.9, 30.06], [1.28, 3.37, 29.12], [1.31, 1.38, 27.67], [3.11, 17.88, 27.79], [3.09, 3.57, 27.62], [1.25, 12.63, 41.11], [1.26, 16.29, 40.97], [3.06, 14.8, 40.93], [3.05, 12.81, 39.57], [1.25, 11.29, 38.65], [3.05, 15.52, 38.68], [3.05, 12.94, 37.13], [1.25, 15.15, 37.02], [1.26, 11.54, 36.2], [3.06, 14.55, 35.32], [3.05, 12.26, 34.38], [1.26, 15.88, 34.3], [1.26, 13.59, 33.35], [3.05, 16.6, 32.47], [3.05, 12.97, 31.62], [1.25, 15.19, 31.51], [1.26, 12.68, 30.0], [3.03, 16.86, 30.02], [1.27, 15.39, 29.06], [1.3, 13.39, 27.72], [3.09, 11.94, 27.82], [3.09, 15.56, 27.53]], "relaxed_positions_A": [[1.8, 1.8, 7.07], [0.0, 17.97, 6.89], [0.01, 0.01, 9.43], [1.8, 1.79, 9.5], [1.8, 1.8, 12.02], [0.0, 0.0, 12.02], [0.0, 0.0, 14.56], [1.8, 1.8, 14.56], [1.8, 1.8, 17.1], [0.0, 0.0, 17.1], [0.0, 0.0, 19.64], [1.8, 1.8, 19.64], [1.78, 1.78, 22.16], [3.59, -0.0, 22.12], [3.59, 17.96, 24.58], [1.76, 1.74, 24.64], [1.8, 5.39, 7.07], [0.0, 3.59, 6.89], [0.01, 3.6, 9.43], [1.8, 5.39, 9.5], [1.8, 5.39, 12.02], [0.0, 3.59, 12.02], [0.0, 3.59, 14.56], [1.8, 5.39, 14.56], [1.8, 5.39, 17.1], [0.0, 3.59, 17.1], [0.0, 3.59, 19.64], [1.8, 5.39, 19.64], [1.79, 5.3, 22.18], [3.59, 3.59, 22.14], [3.58, 3.44, 24.77], [1.8, 5.32, 24.62], [1.8, 8.99, 7.07], [0.0, 7.19, 6.89], [0.01, 7.19, 9.43], [1.8, 8.98, 9.5], [1.8, 8.98, 12.02], [0.0, 7.19, 12.02], [0.0, 7.19, 14.56], [1.8, 8.98, 14.56], [1.8, 8.98, 17.1], [0.0, 7.19, 17.1], [0.0, 7.19, 19.64], [1.8, 8.98, 19.64], [1.83, 8.99, 22.05], [0.03, 7.26, 22.25], [3.59, 6.86, 24.71], [2.73, 9.04, 25.34], [1.8, 12.58, 7.07], [0.0, 10.78, 6.89], [0.01, 10.79, 9.43], [1.8, 12.58, 9.5], [1.8, 12.58, 12.02], [0.0, 10.78, 12.02], [0.0, 10.78, 14.56], [1.8, 12.58, 14.56], [1.8, 12.58, 17.1], [0.0, 10.78, 17.1], [0.0, 10.78, 19.64], [1.8, 12.58, 19.64], [1.79, 12.69, 22.17], [0.04, 10.74, 22.24], [3.6, 11.12, 24.66], [1.79, 12.65, 24.67], [1.8, 16.18, 7.07], [0.0, 14.37, 6.89], [0.01, 14.38, 9.43], [1.8, 16.17, 9.5], [1.8, 16.17, 12.02], [3.59, 14.38, 12.02], [3.59, 14.38, 14.56], [1.8, 16.17, 14.56], [1.8, 16.17, 17.1], [3.59, 14.38, 17.1], [3.59, 14.38, 19.64], [1.8, 16.17, 19.64], [1.8, 16.17, 22.17], [3.59, 14.37, 22.15], [3.58, 14.53, 24.88], [1.8, 16.21, 24.63], [1.21, 6.66, 41.27], [1.21, 10.32, 41.14], [3.01, 8.83, 41.1], [3.0, 6.84, 39.74], [1.21, 5.32, 38.81], [3.01, 9.54, 38.84], [3.01, 6.97, 37.3], [1.21, 9.18, 37.19], [1.21, 5.56, 36.37], [3.01, 8.58, 35.49], [3.01, 6.29, 34.55], [1.21, 9.91, 34.46], [1.21, 7.62, 33.52], [3.0, 10.63, 32.64], [3.0, 7.03, 31.84], [1.2, 9.23, 31.71], [1.2, 6.65, 30.22], [3.0, 10.82, 30.15], [1.19, 9.31, 29.29], [1.21, 7.34, 27.96], [3.01, 5.86, 27.89], [2.98, 9.61, 27.71], [1.21, 0.67, 41.27], [1.21, 4.33, 41.14], [3.01, 2.84, 41.1], [3.0, 0.85, 39.74], [1.21, 17.3, 38.81], [3.01, 3.55, 38.84], [3.01, 0.98, 37.3], [1.21, 3.19, 37.19], [1.21, 17.54, 36.37], [3.01, 2.59, 35.49], [3.01, 0.3, 34.55], [1.21, 3.92, 34.46], [1.21, 1.63, 33.52], [3.0, 4.64, 32.64], [3.01, 1.03, 31.82], [1.2, 3.24, 31.69], [1.21, 0.68, 30.15], [3.0, 4.9, 30.22], [1.22, 3.37, 29.28], [1.23, 1.38, 27.88], [3.03, 17.87, 27.9], [3.03, 3.54, 27.79], [1.21, 12.65, 41.27], [1.21, 16.31, 41.14], [3.01, 14.82, 41.1], [3.0, 12.83, 39.74], [1.21, 11.31, 38.81], [3.01, 15.53, 38.84], [3.01, 12.96, 37.3], [1.21, 15.16, 37.19], [1.21, 11.55, 36.37], [3.01, 14.57, 35.49], [3.01, 12.28, 34.55], [1.21, 15.9, 34.46], [1.21, 13.61, 33.52], [3.0, 16.62, 32.64], [3.01, 12.96, 31.79], [1.21, 15.19, 31.69], [1.21, 12.65, 30.15], [3.0, 16.87, 30.2], [1.21, 15.39, 29.26], [1.21, 13.4, 27.9], [3.01, 11.94, 27.94], [3.02, 15.54, 27.77]], "largest_force_eV_per_A": 0.042}, "notes_on_the_results": {"warnings": ["The crystals have begun to react or mix, and the values include that. These atoms have lost at least half of their shortest bonds to their own crystal, and are bonded to the other: 1 Cl of LiCl (from Li to Pt)."]}, "run_times": ["structure search with the learned potential PET-MAD and D3 (146 atoms): 188 s on 16 vCPUs (AMD EPYC).", "r²SCAN+rVV10 potentials and edges of a bulk crystal in our DFT code (2 atoms): 7 s on 16 vCPUs (AMD EPYC).", "HSE06 band edges of a bulk crystal in our DFT code (2 atoms): 4 s on 16 vCPUs (AMD EPYC).", "r²SCAN+rVV10 relaxation of a slab in our DFT code, 7 runs (66 to 146 atoms): 48 to 1,145 s each on 16 vCPUs (Intel Xeon).", "r²SCAN+rVV10 single point of a slab in our DFT code, 7 runs (66 to 146 atoms): 39 to 716 s each on 16 vCPUs (AMD EPYC, Intel Xeon)."]}